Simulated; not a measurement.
{"series": "Adsorption of CF2 on bare oxides, beyond DFT", "what_changes": "the oxide", "about": "These values are gathered from the members' own records, and the series may have further members that aren't given here. A pair of members is compared in the methods that have both. The methods disagree on it if two put it in opposite orders, each by more than any stated margin, and it's otherwise too close to tell if one is within that margin. Signs are counted likewise. A percentage is null where the mean size is within the margin. Agreement between methods doesn't show that they're right.", "quantities": [{"quantity": "adsorption energy, in eV", "methods_and_checks": ["Plane-wave PAW DFT, with one adsorbate in a periodic slab's cell. A learned potential proposed the poses, r²SCAN+rVV10 relaxed the best, and the other functionals took its lowest structure, which they relaxed again on metals and left as it was elsewhere, so another form may be lower in them. Each value is for the lowest structure found in which the adsorbate stays whole, counted from the clean slab and the free adsorbate, and is negative for binding. A member that reacted in every start, or in effect in its lowest structure, is missing. Reactions weren't searched for and no barrier was calculated, so a member with no remark on a lower product may be only metastable too. Members can also differ in their cell, as each one's coverage shows, and unlike surfaces in their slab's thickness and in how fully they're ended. The methods beyond DFT are single points on r²SCAN+rVV10's structures. The RPA takes the whole slab and PBEsol's orbitals, and rSE adds renormalised single excitations. A CCSD(T)-corrected value is RPA+rSE's on the slab, or failing that r²SCAN+rVV10's, plus CCSD(T)'s difference from it on a capped cluster."], "members": [{"member": "bare α-Al₂O₃(0001)", "note": "0.7 per nm²; C bonded to the surface's Al at 2.02 Å; the search also met a lower product of a reaction, at -2.63 eV in r²SCAN+rVV10; in r²SCAN+rVV10 its class is unchecked against measurements; in RPA+rSE its class is unchecked against measurements", "RPA+rSE": -1.15, "RPA": -0.93, "r²SCAN+rVV10": -1.4, "rev-vdW-DF2": -1.27, "RPBE-D3": -1.15, "HSE06-D3": -1.24, "ωB97M-V": -1.07}, {"member": "bare anatase TiO₂(101)", "note": "0.9 per nm²; C bonded to the surface's Ti at 2.09 Å; the search also met a lower product of a reaction, at -2.41 eV in r²SCAN+rVV10; in r²SCAN+rVV10 its class is unchecked against measurements; in RPA+rSE its class is unchecked against measurements", "RPA+rSE": -1.09, "RPA": -1.13, "r²SCAN+rVV10": -1.61, "rev-vdW-DF2": -1.41, "RPBE-D3": -1.14, "HSE06-D3": -1.65, "ωB97M-V": -1.36}, {"member": "bare monoclinic ZrO₂(-111)", "note": "0.8 per nm²; C bonded to the surface's Zr at 2.42 Å, with 1 C–F bond much stretched, with 1 Zr–O bond of the slab opened; the search also met a lower product of a reaction, at -3.34 eV in r²SCAN+rVV10; in r²SCAN+rVV10 its class is unchecked against measurements; its own record has a doubt; in RPA+rSE its class is unchecked against measurements", "RPA+rSE": -1.69, "RPA": -1.73, "r²SCAN+rVV10": -2.13, "rev-vdW-DF2": -1.87, "RPBE-D3": -1.51, "HSE06-D3": -2.14, "ωB97M-V": -1.94}, {"member": "bare monoclinic HfO₂(-111)", "note": "0.8 per nm²; C bonded to the surface's Hf at 2.23 Å; the search also met a lower product of a reaction, at -3.41 eV in r²SCAN+rVV10; in r²SCAN+rVV10 its class is unchecked against measurements; in RPA+rSE its class is unchecked against measurements", "RPA+rSE": -1.52, "RPA": -1.58, "r²SCAN+rVV10": -1.99, "rev-vdW-DF2": -1.75, "RPBE-D3": -1.48, "HSE06-D3": -2.03, "ωB97M-V": -1.8}], "agreement": {"margin": 0.05, "all methods": {"on_each_member's_sign": {"agree": 4, "disagree": 0}, "on_each_pair's_order": {"agree": 4, "disagree": 1, "too_close_to_tell": 1}}, "RPA against RPA+rSE": {"on_each_member's_sign": {"agree": 4, "disagree": 0}, "on_each_pair's_order": {"agree": 5, "disagree": 1}, "mean_difference": 0.02, "mean_absolute_difference_as_percent_of_the_mean_size": 6.6, "mean_absolute_difference_in_changes_between_members_as_percent_of_their_mean_size": 38.7}, "r²SCAN+rVV10 against RPA+rSE": {"on_each_member's_sign": {"agree": 4, "disagree": 0}, "on_each_pair's_order": {"agree": 5, "disagree": 1}, "mean_difference": -0.42, "mean_absolute_difference_as_percent_of_the_mean_size": 30.8, "mean_absolute_difference_in_changes_between_members_as_percent_of_their_mean_size": 38.7}, "rev-vdW-DF2 against RPA+rSE": {"on_each_member's_sign": {"agree": 4, "disagree": 0}, "on_each_pair's_order": {"agree": 5, "disagree": 1}, "mean_difference": -0.213, "mean_absolute_difference_as_percent_of_the_mean_size": 15.6, "mean_absolute_difference_in_changes_between_members_as_percent_of_their_mean_size": 30.0}, "RPBE-D3 against RPA+rSE": {"on_each_member's_sign": {"agree": 4, "disagree": 0}, "on_each_pair's_order": {"agree": 4, "disagree": 0, "too_close_to_tell": 2}, "mean_difference": 0.0425, "mean_absolute_difference_as_percent_of_the_mean_size": 5.0, "mean_absolute_difference_in_changes_between_members_as_percent_of_their_mean_size": 33.6}, "HSE06-D3 against RPA+rSE": {"on_each_member's_sign": {"agree": 4, "disagree": 0}, "on_each_pair's_order": {"agree": 5, "disagree": 1}, "mean_difference": -0.402, "mean_absolute_difference_as_percent_of_the_mean_size": 29.5, "mean_absolute_difference_in_changes_between_members_as_percent_of_their_mean_size": 67.7}, "ωB97M-V against RPA+rSE": {"on_each_member's_sign": {"agree": 4, "disagree": 0}, "on_each_pair's_order": {"agree": 5, "disagree": 1}, "mean_difference": -0.18, "mean_absolute_difference_as_percent_of_the_mean_size": 16.1, "mean_absolute_difference_in_changes_between_members_as_percent_of_their_mean_size": 50.7}}}]}